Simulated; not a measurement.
{"formula": "SbPoCl", "space_group": "P3m1", "property": "band gap", "method": {"name": "HSE06, without phonons or spin–orbit coupling, but for the values that name the coupling", "program": "dft", "known_error": "We have no test against measurement on compounds of Po or At, and in our tests on 56 of Tl, Pb or Bi, HSE06 without spin–orbit coupling missed the measured gap by 0.5 eV on average, and was usually too wide."}, "notes": ["The change that spin–orbit coupling makes to the gap is from HSE06 made self-consistent with it.", "The gap with the coupling is the one to compare with measurement.", "In our tests on 16 gaps under 4 eV, HSE06 with the coupling was 0.2 eV narrower than measured on average, and it can be 1 eV narrower in an ionic crystal.", "The remaining notes are on the crystal's structure and ground state.", "Nearly all the compounds of Po from which the hull is built are copies of like elements' compounds, so a missing competing phase is likelier than usual.", "The ground state's two gaps alone don't show whether spin–orbit coupling has inverted the bands."], "caution": "Some of these results are doubtful; see the notes after them.", "values": {"band_gap_eV": 0.9, "gap_type": "direct", "valence_top_at": "A", "conduction_bottom_at": "A", "least_direct_gap_eV": 0.9, "band_gap_with_spin_orbit_eV": 0.25, "least_direct_gap_with_spin_orbit_eV": 0.25}, "structure": {"cell": {"a": 4.222, "c": 6.151}, "sites": [["Sb", "1a", 0, 0, 0], ["Po", "1b", "1/3", "2/3", 0.2891], ["Cl", "1c", "2/3", "1/3", 0.7163]], "relaxed_in": "r²SCAN+rVV10", "starting_structure": "a guess, made by putting other elements into another crystal's structure, with its cell estimated from like compounds, by learned potentials and a fit to DFT's volumes"}, "ground_state": {"method": "r²SCAN+rVV10", "program": "dft", "energy_above_hull_meV_per_atom": 0, "band_gap_eV": 0.64, "band_gap_with_spin_orbit_eV": 0.13, "magnetic_order": "none"}, "notes_on_the_results": {"notes": ["In so narrow a gap the coupling may have inverted the bands, which this calculation doesn't check."]}, "run_times": {"this_property": ["HSE06 single point with band energies (3 atoms, 240 k-points, bands at 2 k-points): 21 s on 16 vCPUs (AMD EPYC).", "HSE06+SOC single point with band energies, 3 runs (3 atoms, 240 k-points): from 3.2 min to 4.3 min (both of those: bands at 3 k-points) on 16 vCPUs, summing to 11 min.", "Together these used 3.1 vCPU-hours."]}}